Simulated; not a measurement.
{"material": "P-3m1 MgI₂(01-11) on Cmcm BaZnOS(010)", "family": "junctions of semiconductors and insulators", "design": {"substrate": "BaZnOS", "film": "MgI2", "fit": 1}, "method": "One abrupt interface between two stoichiometric slabs in vacuum, at 0 K, with the film strained to the substrate. Indices are on the axes of each space group's standard setting. Each crystal was relaxed beforehand in r²SCAN+rVV10 in VASP. The learned potential PET-MAD ranked its faces and endings, and with D3 chose the arrangement, and but for magnetic metals and some other magnets set the film's thinning and inner displacements and each slab's far face, which DFT holds as they are. r²SCAN+rVV10 in our DFT code (PAW, 480 eV, dipole correction) relaxed up to 6 Å on each side of the interface, and the same atoms of each slab alone, for up to three pairs of endings. The values are those of the pair with the highest work of separation less the cost of its two cuts, which is the potential's less what the bare slabs gain in DFT. Band edges are those of the unstrained bulk crystals in HSE06, plus any spin–orbit shift from r²SCAN in VASP, lined up by the atoms' potentials in each slab's middle, and followed to the interface along any field there.", "check_against_measurements": {"summary": "The valence offsets were compared with published measurements on 103 pairs, whatever face was measured, and the conduction offsets on 40, many of them derived from measured gaps. They were 0.91 and 0.93 eV off (root mean square). Half of the valence offsets were within 0.38 eV, but 19 missed by over 1 eV, and the worst by 3.9 eV. Sorted afterwards, those with a face that is said to be made neutral by a partly filled plane, or with a warning of a field, did no better than predicting no change, and those with a gap of over 6 eV were about 1.2 eV off. The work and the dipole are unchecked. About a fifth of the library was added after this comparison: most of its magnets, ordered alloys and semimetals, every crystal of over 24 atoms, and those with Pr, Nd or a noble gas.", "properties": {"valence offset": {"bar": "missed, with a mean error in a change of 0.92 eV, against a bar of 0.35 and 1.76 for predicting no change", "least_change_taken_as_resolved": "0.95 eV"}, "conduction offset": {"bar": "missed, with a mean error in a change of 0.70 eV, against a bar of 0.35 and 1.42 for predicting no change", "least_change_taken_as_resolved": "0.95 eV"}}}, "known_limit": "Our DFT code often warns that a k-mesh, which is shifted off Γ, lacks the crystal's symmetry. For 107 bulk crystals with that warning, the HSE06 gaps were within 0.1 eV of VASP's. Its effect on the slabs is untested.", "warnings": ["Nothing tests how far the two crystals would react in time, or whether this interface could be grown. Other faces, endings or oxygen contents can give very different values."], "substrate": {"formula": "BaZnOS", "space_group": "Cmcm", "lattice_lengths_A": [3.932, 12.838, 6.094], "face": "(010)", "cells_in_the_ending": 1, "outer_planes_before_relaxing": "S, BaZn at 1.2 Å, O₂ at 2.5 Å", "on_the_relaxed_bare_face": "each element's outermost atom lies at a depth of 0.0 Å for S, 1.2 Å for Zn, 1.2 Å for Ba and 2.5 Å for O", "hse06_gap_eV": 3.38, "r2scan_rvv10_gap_without_spin_orbit_coupling_eV": 2.62, "spin_orbit_coupling_included": true, "bare_ionisation_energy_eV": 6.26, "bare_electron_affinity_eV": 2.88}, "film": {"formula": "MgI2", "space_group": "P-3m1", "lattice_lengths_A": [4.155, 4.155, 6.869], "face": "(01-11)", "cells_in_the_ending": 1, "outer_planes_before_relaxing": "MgI, I at 0.6 Å", "on_the_relaxed_bare_face": "each element's outermost atom lies at a depth of 0.0 Å for I and 0.8 Å for Mg", "note": "The lattice lengths are the unstrained crystal's, and the bare levels the strained film's.", "hse06_gap_eV": 4.14, "r2scan_rvv10_gap_without_spin_orbit_coupling_eV": 4.08, "spin_orbit_coupling_included": true, "bare_ionisation_energy_eV": 6.66, "bare_electron_affinity_eV": 2.53}, "fit": "3 cells of MgI₂(01-11) on 4 of BaZnOS(010), with [1-101] along [20-1], in 95.9 Å² and 150 atoms; the film is strained by +1.4% and −2.2% in the plane and +0.5% along its normal", "values": {"valence_offset_eV": -0.18, "conduction_offset_eV": 0.58, "work_of_separation_J_per_m2": 0.46, "shortest_distance_across_A": 2.47, "interface_dipole_eV": 0.22, "alignment": "straddling (type I), with the lower conduction edge in BaZnOS and the higher valence edge in BaZnOS"}, "standard_errors": {}, "definitions": {"valence_offset_eV": "The film's valence edge less the substrate's.", "conduction_offset_eV": "The film's conduction edge less the substrate's.", "work_of_separation_J_per_m2": "The energy to part the interface into two relaxed slabs, with the film still strained.", "shortest_distance_across_A": "The shortest distance between an atom of the substrate and one of the film.", "interface_dipole_eV": "How far joining raises the film's levels against the substrate's, from where a common vacuum level puts them."}, "search": ["the learned potential PET-MAD, with D3's dispersion, relaxed 32 placings, and has a work of separation of 0.46 J/m² for this one", "BaZnOS ends, before relaxing and in one cell of its face, in S, BaZn at 1.2 Å, O₂ at 2.5 Å", "MgI₂ ends, before relaxing and in one cell of its face, in MgI, I at 0.6 Å"], "other_endings": [], "bonding": "shortest distance across 2.47 Å (Mg–S, the film's atom first); contacts within 1.17 times their covalent radii and 0.7 Å of both atoms' shortest: Mg–S 2.1 per nm² at 2.47–2.54 Å, I–Ba 4.2 per nm² at 3.65–3.82 Å", "structure": {"cell_A": [[7.864, 6.094, 0.0], [-7.864, 6.094, 0.0], [0.0, 0.0, 50.4]], "symbols": "S Ba Zn O O Zn Ba S S Ba Zn O O Zn Ba S S Ba Zn O O Zn Ba S S Ba Zn O O Zn Ba S S Ba Zn O O Zn Ba S S Ba Zn O O Zn Ba S S Ba Zn O O Zn Ba S S Ba Zn O O Zn Ba S S Ba Zn O O Zn Ba S S Ba Zn O O Zn Ba S S Ba Zn O O Zn Ba S S Ba Zn O O Zn Ba S I Mg I I Mg I I Mg I I Mg I I Mg I I Mg I I Mg I I Mg I I Mg I I Mg I I Mg I I Mg I I Mg I I Mg I I Mg I I Mg I I Mg I I Mg I", "substrate_atoms": 96, "positions_from_the_learned_potential_A": [[-1.97, 7.62, 6.66], [-1.96, 10.66, 7.83], [-3.93, 7.62, 7.83], [3.93, 3.07, 9.12], [-3.93, 6.06, 9.11], [-0.0, 10.66, 10.41], [-1.96, 7.62, 10.46], [-1.97, 10.67, 11.6], [-3.93, 7.62, 13.06], [3.93, 4.57, 14.17], [-1.97, 7.62, 14.28], [-1.97, 9.14, 15.54], [-1.97, 6.09, 15.54], [5.9, 4.57, 16.8], [-0.0, 7.62, 16.91], [3.93, 4.57, 18.02], [-1.96, 7.62, 19.44], [5.89, 4.57, 20.58], [-3.93, 7.62, 20.65], [-3.92, 9.12, 21.93], [-3.93, 6.11, 21.91], [0.01, 10.65, 23.2], [-1.96, 7.6, 23.25], [-1.95, 10.61, 24.41], [1.96, 1.52, 6.66], [1.97, 4.57, 7.83], [-0.0, 1.52, 7.83], [-0.0, 3.07, 9.12], [-0.0, 12.15, 9.11], [3.93, 4.57, 10.41], [-5.89, 7.62, 10.46], [1.97, 4.57, 11.6], [0.0, 1.52, 13.06], [0.0, 4.57, 14.17], [-5.9, 7.62, 14.28], [1.97, 3.05, 15.54], [-5.9, 6.09, 15.54], [1.97, 4.57, 16.8], [-3.93, 7.62, 16.91], [0.0, 4.57, 18.02], [1.95, 1.52, 19.46], [1.98, 4.58, 20.59], [-0.02, 1.52, 20.67], [-0.05, 3.0, 21.95], [7.78, 6.11, 21.95], [3.91, 4.55, 23.23], [-5.88, 7.63, 23.3], [1.96, 4.54, 24.36], [1.96, 7.62, 6.66], [1.97, 10.66, 7.83], [-0.0, 7.62, 7.83], [-0.0, 9.17, 9.12], [-0.0, 6.06, 9.11], [-3.93, 4.57, 10.41], [1.97, 7.62, 10.46], [-5.9, 4.57, 11.6], [0.0, 7.62, 13.06], [0.0, 10.67, 14.17], [1.97, 7.62, 14.28], [1.97, 9.14, 15.54], [1.97, 6.09, 15.54], [1.97, 10.67, 16.8], [3.93, 7.62, 16.91], [0.0, 10.67, 18.02], [1.99, 7.62, 19.45], [1.96, 10.66, 20.6], [0.03, 7.62, 20.66], [0.0, 9.11, 21.94], [0.02, 6.11, 21.9], [-3.98, 4.59, 23.21], [1.97, 7.63, 23.42], [-5.93, 4.62, 24.35], [-1.97, 1.52, 6.66], [-1.96, 4.57, 7.83], [3.93, 7.62, 7.83], [-3.94, 3.07, 9.12], [3.93, 6.06, 9.11], [-0.0, 4.57, 10.41], [-1.96, 1.53, 10.46], [-1.97, 4.57, 11.6], [3.93, 7.62, 13.06], [-3.93, 4.57, 14.17], [-1.97, 1.52, 14.28], [-1.97, 3.05, 15.54], [5.9, 6.09, 15.54], [-1.97, 4.57, 16.8], [-0.0, 1.52, 16.91], [-3.93, 4.57, 18.02], [5.88, 7.62, 19.44], [-1.97, 4.57, 20.58], [3.93, 7.61, 20.7], [3.96, 9.1, 21.99], [3.99, 6.12, 22.0], [0.07, 4.58, 23.17], [-1.98, 1.54, 23.31], [-1.93, 4.6, 24.28], [0.63, 7.26, 43.74], [-1.09, 5.22, 42.94], [4.62, 5.22, 42.89], [-0.92, 5.23, 40.11], [4.86, 5.23, 39.98], [2.82, 7.25, 39.71], [5.2, 5.23, 37.06], [3.15, 7.25, 36.78], [1.11, 5.2, 36.49], [3.5, 7.26, 33.85], [1.46, 5.21, 33.57], [-0.59, 7.23, 33.29], [1.77, 5.23, 30.64], [-0.27, 7.25, 30.5], [5.57, 7.28, 30.41], [-0.07, 7.38, 26.5], [-2.05, 9.57, 26.74], [3.78, 5.24, 27.32], [0.63, 3.19, 43.74], [-1.09, 1.16, 42.94], [-3.24, 7.26, 42.89], [-0.92, 1.16, 40.11], [-3.01, 7.26, 39.98], [2.82, 3.19, 39.71], [-2.67, 7.26, 37.06], [3.15, 3.18, 36.78], [1.11, 1.14, 36.49], [3.5, 3.2, 33.85], [1.46, 1.15, 33.57], [-0.59, 3.17, 33.29], [-6.06, 7.25, 30.64], [-0.23, 3.2, 30.31], [-2.19, 9.19, 29.96], [0.02, 3.08, 27.32], [-2.04, 5.09, 26.7], [-3.94, 7.35, 26.35], [0.63, 11.32, 43.74], [-1.09, 9.29, 42.94], [-3.24, 3.19, 42.89], [-0.92, 9.29, 40.11], [-3.01, 3.19, 39.98], [-5.04, 5.22, 39.71], [-2.67, 3.2, 37.06], [-4.71, 5.21, 36.78], [1.11, 9.27, 36.49], [-4.36, 5.23, 33.85], [1.46, 9.28, 33.57], [-0.59, 11.3, 33.29], [1.82, 9.24, 30.62], [-0.24, 11.26, 30.39], [-2.2, 5.27, 29.75], [0.07, 11.39, 27.52], [5.74, 7.15, 27.67], [3.91, 9.01, 26.77]], "relaxed_positions_A": [[-1.97, 7.62, 6.66], [-1.96, 10.66, 7.83], [-3.93, 7.62, 7.83], [3.93, 3.07, 9.12], [-3.93, 6.06, 9.11], [-0.0, 10.66, 10.41], [-1.96, 7.62, 10.46], [-1.97, 10.67, 11.6], [-3.93, 7.62, 13.06], [3.93, 4.57, 14.17], [-1.97, 7.62, 14.28], [-1.97, 9.14, 15.54], [-1.97, 6.09, 15.54], [5.9, 4.57, 16.8], [0.0, 7.62, 16.91], [3.93, 4.57, 18.02], [-1.96, 7.61, 19.45], [5.89, 4.57, 20.58], [-3.93, 7.61, 20.65], [-3.91, 9.11, 21.93], [-3.92, 6.11, 21.92], [0.01, 10.65, 23.2], [-1.95, 7.6, 23.23], [-1.95, 10.61, 24.42], [1.96, 1.52, 6.66], [1.97, 4.57, 7.83], [-0.0, 1.52, 7.83], [-0.0, 3.07, 9.12], [-0.0, 12.15, 9.11], [3.93, 4.57, 10.41], [-5.89, 7.62, 10.46], [1.97, 4.57, 11.6], [0.0, 1.52, 13.06], [0.0, 4.57, 14.17], [-5.9, 7.62, 14.28], [1.97, 3.05, 15.54], [-5.9, 6.09, 15.54], [1.97, 4.57, 16.8], [-3.93, 7.62, 16.91], [0.0, 4.57, 18.02], [1.95, 1.52, 19.47], [1.98, 4.58, 20.59], [-0.02, 1.51, 20.66], [-0.05, 3.0, 21.95], [7.78, 6.12, 21.96], [3.91, 4.54, 23.23], [-5.88, 7.62, 23.28], [1.96, 4.54, 24.37], [1.96, 7.62, 6.66], [1.97, 10.66, 7.83], [-0.0, 7.62, 7.83], [-0.0, 9.17, 9.12], [-0.0, 6.06, 9.11], [-3.93, 4.57, 10.41], [1.97, 7.62, 10.46], [-5.9, 4.57, 11.6], [0.0, 7.62, 13.06], [0.0, 10.67, 14.17], [1.97, 7.62, 14.28], [1.97, 9.14, 15.54], [1.97, 6.09, 15.54], [1.97, 10.67, 16.8], [3.93, 7.62, 16.91], [0.0, 10.67, 18.02], [1.99, 7.62, 19.46], [1.96, 10.66, 20.6], [0.03, 7.62, 20.65], [0.0, 9.11, 21.94], [0.02, 6.11, 21.92], [-3.98, 4.58, 23.21], [1.96, 7.62, 23.4], [-5.93, 4.62, 24.36], [-1.97, 1.52, 6.66], [-1.96, 4.57, 7.83], [3.93, 7.62, 7.83], [-3.94, 3.07, 9.12], [3.93, 6.06, 9.11], [-0.0, 4.57, 10.41], [-1.96, 1.53, 10.46], [-1.97, 4.57, 11.6], [3.93, 7.62, 13.06], [-3.93, 4.57, 14.17], [-1.97, 1.52, 14.28], [-1.97, 3.05, 15.54], [5.9, 6.09, 15.54], [-1.97, 4.57, 16.8], [0.0, 1.52, 16.91], [-3.93, 4.57, 18.02], [5.88, 7.62, 19.45], [-1.97, 4.57, 20.58], [3.93, 7.61, 20.7], [3.96, 9.09, 22.0], [3.99, 6.12, 22.0], [0.07, 4.57, 23.17], [-1.98, 1.53, 23.28], [-1.93, 4.59, 24.29], [0.63, 7.26, 43.78], [-1.1, 5.23, 42.98], [4.62, 5.23, 42.93], [-0.92, 5.24, 40.15], [4.85, 5.24, 40.01], [2.82, 7.26, 39.74], [5.19, 5.24, 37.09], [3.15, 7.25, 36.81], [1.1, 5.21, 36.53], [3.5, 7.27, 33.89], [1.45, 5.22, 33.61], [-0.59, 7.24, 33.33], [1.77, 5.24, 30.68], [-0.27, 7.25, 30.51], [5.56, 7.29, 30.44], [-0.06, 7.39, 26.53], [-2.05, 9.57, 26.73], [3.77, 5.25, 27.36], [0.63, 3.2, 43.78], [-1.1, 1.17, 42.98], [-3.25, 7.26, 42.93], [-0.92, 1.17, 40.15], [-3.01, 7.27, 40.01], [2.82, 3.2, 39.74], [-2.67, 7.27, 37.09], [3.15, 3.19, 36.81], [1.1, 1.15, 36.53], [3.5, 3.2, 33.89], [1.45, 1.16, 33.61], [-0.59, 3.18, 33.33], [-6.06, 7.26, 30.67], [-0.23, 3.2, 30.33], [-2.19, 9.2, 29.99], [0.03, 3.09, 27.36], [-2.05, 5.1, 26.7], [-3.95, 7.36, 26.36], [0.63, 11.33, 43.78], [-1.1, 9.3, 42.98], [-3.25, 3.2, 42.93], [-0.92, 9.3, 40.15], [-3.01, 3.2, 40.01], [-5.05, 5.23, 39.74], [-2.67, 3.2, 37.09], [-4.72, 5.22, 36.81], [1.1, 9.27, 36.53], [-4.36, 5.24, 33.89], [1.45, 9.29, 33.61], [-0.59, 11.31, 33.33], [1.82, 9.25, 30.64], [-0.24, 11.27, 30.4], [-2.21, 5.28, 29.78], [0.08, 11.4, 27.53], [5.74, 7.16, 27.7], [3.9, 9.02, 26.8]], "largest_force_eV_per_A": 0.042}, "run_times": ["structure search with the learned potential PET-MAD and D3 (150 atoms): 135 s on 16 vCPUs (AMD EPYC).", "r²SCAN+rVV10 potentials and edges of a bulk crystal in our DFT code, 2 runs (3 to 8 atoms): 5 to 7 s each on 16 vCPUs (AMD EPYC, Intel Xeon).", "HSE06 band edges of a bulk crystal in our DFT code, 2 runs (3 to 8 atoms): 6 to 10 s each on 16 vCPUs (AMD EPYC).", "r²SCAN+rVV10 relaxation of a slab in our DFT code, 3 runs (54 to 150 atoms): 42 to 284 s each on 16 vCPUs (Intel Xeon).", "r²SCAN+rVV10 single point of a slab in our DFT code, 3 runs (54 to 150 atoms): 26 to 165 s each on 16 vCPUs (Intel Xeon)."]}